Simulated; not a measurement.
{"stack_from_the_bottom_up": "Mo(110) | Al3W-terminated Al5W(10-10)", "subject": "The electrical resistance and the adhesion of a clean, sharp join of two conductors, as at the floor of a via in a chip's wiring.", "series": ["Sharp joins with Mo(110) (what changes is the other conductor, and with it the match of the lattices)", "Sharp joins with Al3W-terminated Al5W(10-10) (what changes is the other conductor, and with it the match of the lattices)"], "method": "A search on learned potentials, and then plane-wave PAW DFT.", "no_result": "In none of 360 trials on learned potentials did the stack keep its crystals whole and unmixed.", "run_times": ["r²SCAN relaxation of a bulk crystal, in the DFT code (1 atoms): 4 s on 8 vCPUs (AMD EPYC).", "r²SCAN relaxation of a bulk crystal, in the DFT code (12 atoms): 15 s on 16 vCPUs (Intel Xeon).", "r²SCAN relaxation of the bulk crystals on their common plane lattice, in the DFT code (12 atoms): 51 s on 16 vCPUs (AMD EPYC).", "search for the stack's forms with the learned potentials PET-MAD-XS and PET-MAD, 2 runs (116 atoms): 394 to 419 s each on 16 vCPUs (AMD EPYC, Intel Xeon)."]}